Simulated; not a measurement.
{"property": "local vibrational modes of a defect", "host": "silicon", "formula": "Si", "defect": "In on a site of Si paired with an interstitial Si", "symbol": "In_Si–Si_i", "charge": "+1", "space_group_of_the_host": "Fd-3m", "series": ["Local modes of an interstitial Si paired with another defect, in silicon", "Local modes of In_Si–Si_i in silicon, by charge", "Local modes of In_Si–Si_i(+1) across hosts"], "method": "Every value is calculated by DFT, and not measured, in the plane-wave PAW program VASP 6.6.1, and is in the meta-GGA r²SCAN unless it's under another method's name. The cell has 216 sites, on the lattice of r²SCAN in our DFT code, with one mean-value k-point, a cutoff of 500 eV and the PAW files In_d and Si. Its charge has a uniform background, and its forces no correction for that. Each run began with a rough one in PBEsol, from neutral atoms, whose mismatch in charge can set off a BRMIX warning there. The form and spin that it starts from were the lowest at this charge in HSE06, in a search of many sites, shapes and spins in our DFT code, on an earlier build, in which this charge is stable for some Fermi levels. That leaves out states whose carrier spreads into the host's bands. Such a search misses a lower form in about 4% of cases. r²SCAN relaxed that start, and moved the light atom (Si#1) by ±0.02 Å along three axes. The other force constants began as the perfect supercell's in r²SCAN, with guessed springs for new bonds. Those that a local mode needs were then calculated, by further moves along it, until at least 95% of it lay along calculated moves. That analysis is by our own code. To compare methods, r²SCAN, the screened hybrid HSE06 and the GGAs PBEsol and RPBE were each set to relax the defect in a cell of 64 sites with one k-point, and to move one light atom there along its stiffest axis. All keep that one lattice. Each method's own would change its values. There is no dispersion term, spin–orbit coupling, temperature or zero-point expansion of the lattice.", "lab_check": "For modes of heavier atoms, r²SCAN passed a check against 45 measured lines in semiconductors, with none in an oxide. It found no mode for one. Its harmonic values of the rest were 2.0% off on average and 9% at worst, and its changes between defects in one host were 8% off, with the right sign in 269 of the 270 that were over 3%. HSE06 was about 2% off, and PBEsol and RPBE 3 to 4% too low. Over both H and heavier atoms, 45 isotope shifts were 4.6% off. Most of the measured lines were read in abstracts, reviews and tables, and no mode in a gap of the host's bands was among them.", "known_error": "In four defects in silicon, a 2×2×2 k-mesh changed the local modes in this cell by at most 1.3%. But it changed the two of H beside Pt by 6% and 25%, and H beside Ag didn't converge on it, so a defect with a deep level and a soft bond can be much further off. Harder PAW files at 950 eV changed 115 defects' modes by 0.5% on average and 7% at most. Moving every atom changed three defects' by at most 0.2%. A mode near a band's edge can count as local in one cell and not in another, and one can be missed if it's weakly localised, above all in a gap, or if it lies mostly on a displaced neighbour. Under 1,000 cm⁻¹ HSE06's values, which come from its forces, are now and then rough. ", "definitions": "A local mode here lies outside the perfect crystal's phonon bands (over 1% above their top, or in a gap and 2.5% clear of them), and has at least 30% of its kinetic energy on the light atoms and their neighbours. The defect's other atoms may have modes of their own, which are given apart, and only where they were calculated and lie over 2% above the bands. The point group is that of the atoms within about 3 Å of the defect, to 0.05 Å. Modes that it makes degenerate are given as one, at their mean, since the cell's shape and its k-points can split them, and can lower the point group too. Wavenumbers are harmonic unless they're called anharmonic, and are for each element's commonest isotope. Whether a mode shows in infrared absorption or Raman scattering isn't calculated. A light atom's force constants and own wavenumbers are with every other atom held, along its three principal axes, and aren't lines of a spectrum. Its quartiles are those of the wavenumbers among which its kinetic energy along that axis is shared once all atoms move. Inside the host's bands these are rough, since they rest mostly on the perfect crystal's force constants, and are no sharp lines. A small v is a vacancy.", "structure_in_r²SCAN": {"shape": "One In lies 0.49 Å from a 4-fold site of Si, with 5 Si at 2.42 to 2.71 Å. One Si lies between the sites, with 1 In at 2.49 Å and 9 Si at 2.60 to 2.99 Å. Those two atoms are 2.49 Å apart.", "point_group": "C3v", "atoms_Å": {"Si#1": "0.000 0.000 0.000", "In#2": "-1.438 -1.435 1.441", "Si#3": "0.305 -2.565 -0.304", "Si#4": "-2.566 0.306 -0.305", "Si#5": "0.306 0.307 2.566", "Si#6": "1.654 -1.154 -1.653", "Si#7": "1.654 1.655 1.155", "Si#8": "-1.155 1.655 -1.653", "Si#9": "0.219 0.220 -2.977", "Si#10": "2.977 0.220 -0.219", "Si#11": "0.218 2.978 -0.219"}, "largest_force_left_eV/Å": 0.008}, "electrons_in_r²SCAN": {"net_spin_μB": 0, "least_gap_within_one_spin_at_the_k_point_eV": 1.08, "energies_of_other_net_spins_above_it_unrelaxed_with_64_sites_and_one_k_point_eV": {"2 μB": 1.24}}, "top_of_the_host's_phonon_bands_in_r²SCAN": "519 cm⁻¹, from the force constants of a perfect cell of 216 sites.", "local_modes": "In r²SCAN none was found about Si#1, whose motion is shared among the host's own modes, or only weakly localised.", "light_atoms_in_r²SCAN": [{"atom": "Si#1", "neighbours_Å": {"In#2": 2.49, "Si#3": 2.601, "Si#4": 2.602, "Si#5": 2.603, "Si#6": 2.608, "Si#8": 2.609, "Si#7": 2.609, "Si#9": 2.993, "Si#10": 2.993, "Si#11": 2.994}, "principal_axes": [{"axis": "-0.58 -0.58 0.58", "force_constant_eV/Å²": 9.81, "own_wavenumber_cm⁻¹": 309, "quartiles_cm⁻¹": [260, 310, 370]}, {"axis": "-0.61 0.78 0.17", "force_constant_eV/Å²": 5.19, "own_wavenumber_cm⁻¹": 225, "quartiles_cm⁻¹": [160, 190, 230]}, {"axis": "0.55 0.25 0.80", "force_constant_eV/Å²": 5.17, "own_wavenumber_cm⁻¹": 224, "quartiles_cm⁻¹": [160, 190, 230]}]}], "own_wavenumber_of_Si#1_along_its_stiffest_axis": {"by_method_with_64_sites_and_one_k_point_cm⁻¹": {"r²SCAN": 308, "HSE06": 315, "PBEsol": 294, "RPBE": 299}, "methods'_range_as_%_of_their_mean": 6.9}, "bonds_by_method_with_64_sites_and_one_k_point_Å": {"Si#1–In#2": {"r²SCAN": 2.501, "HSE06": 2.495, "PBEsol": 2.535, "RPBE": 2.543}}, "host_crystal": {"primitive_cell_Å": ["0.0000 2.7221 -2.7221", "-2.7221 -2.7221 0.0000", "0.0000 2.7221 2.7221"], "supercell_matrices": {"216 sites": [[-3, -6, -3], [-3, 0, 3], [-3, 0, -3]], "64 sites": [[-2, -4, -2], [-2, 0, 2], [-2, 0, -2]]}}, "run_times": ["r²SCAN relaxation, force constants and local modes, in VASP, in the main cell (217 atoms): 2,488 s on 32 vCPUs (AMD EPYC).", "r²SCAN relaxation and displacements, in VASP, in the small cell (65 atoms): 173 s on 16 vCPUs (AMD EPYC).", "HSE06 relaxation and displacements, in VASP, in the small cell (65 atoms): 500 s on 16 vCPUs (AMD EPYC).", "PBEsol relaxation and displacements, in VASP, in the small cell (65 atoms): 64 s on 16 vCPUs (AMD EPYC).", "RPBE relaxation and displacements, in VASP, in the small cell (65 atoms): 110 s on 16 vCPUs (AMD EPYC).", "r²SCAN single point at another spin, in VASP, in the small cell (65 atoms): 45 s on 16 vCPUs (AMD EPYC)."]}